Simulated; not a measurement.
{"title": "Ordered monolayers of R–PO(OH)₂ (R = octyl) on bare Cu(100)", "method": "Plane-wave PAW DFT in VASP 6.6.1, at 0 K with no vibrations. rev-vdW-DF2 relaxed the structures, and r²SCAN+rVV10, optB88-vdW and BEEF-vdW are single points on those. The three vdW-DFs use VASP's recommended PAW datasets at 500 eV, and r²SCAN+rVV10 harder ones at 600 eV. The single points have real-space projectors, a dipole correction and on a metal a finer mesh of k-points than the relaxations. Smearing is Gaussian, of 0.15 eV on a metal and otherwise 0.03, and energies are extrapolated to none. At each density, rigid molecules with extended chains were packed from random starts, the learned potential PET-MAD-S with D3 relaxed and varied the best of those, and DFT relaxed the lowest few. The free molecule is the lowest of up to four conformers, with its chain extended.", "known_errors": "This kind of calculation missed our marks against measured monolayers, each of which was compared at its measured density, or else at the one with the lowest energy per molecule. For 33 layers the change of work function was off by 0.5 to 0.6 eV (69 to 87%, by the functional), mostly too negative, which is about as poor as guessing one value. Only 8 of those were measured from a clean face, and there rev-vdW-DF2 was off by 0.4 eV (56%). The tilts of 22 were off by 23° (109%), mostly too large. The thicknesses of 13 were off by 18%, and the densities of 18 by 19%, both mostly too small. The energies are unchecked. A second, harder search of 55 random layers found a packing over 0.1 eV lower for 3 of them, by up to 0.3 eV (16%). It moved their changes of work function, which depend strongly on the packing, by about 0.14 eV (12%) on average, and by up to 1.6 eV. Finer k-points moved 16 layers' energies by at most 0.02 eV (0.3% on average). The layer is a perfect crystal with at most three molecules in its cell, on a flat face. So small a cell can space the heads unevenly, which overstates a layer's crowding. A real layer has disordered chains, domains and pinholes, and may rebuild the face, as thiolates do on Cu, Ag and Au by binding adatoms. The search started from the stated form of the head, with acidic protons free to move, so another form may be lower. No barrier to forming the layer, or to its falling apart, was calculated. The energies leave out the entropy that a gas loses on binding, and any solvent, so they don't by themselves say which density forms. ", "face": {"name": "bare Cu(100)", "made": "The slab was cut from the bulk crystal, with 4 atomic layers. The lowest 2 are held at the bulk's places. It keeps the lattice constants of r²SCAN+rVV10, and was relaxed again in each layer's own cell."}, "molecule": {"formula": "C₈H₁₉O₃P", "smiles": "OP(=O)(O)CCCCCCCC", "R": "octyl"}, "equation": "R–PO(OH)₂ → RPO₃* + H₂", "notation": "* marks what is on the face, and a negative energy is downhill from the clean face and the gas. A tilt is from the face's normal, and the thickness runs from the clean face's highest atom to each molecule's highest, both other than H, and is averaged over the cell's molecules. The change of work function is that of the vacuum level over the face, against that under the slab.", "layers": [{"molecules_per_nm²": 5.26, "area_per_molecule_Å²": 19.0, "molecules_in_the_cell": 2, "k_points": "8×6", "energy_of_the_equation_per_molecule_eV": {"rev-vdW-DF2": -0.91, "r²SCAN+rVV10": -1.36, "optB88-vdW": -1.34, "BEEF-vdW": -0.1}, "energy_per_area_in_rev-vdW-DF2_eV_per_nm²": -4.8, "change_of_work_function_eV": {"rev-vdW-DF2": 0.32, "r²SCAN+rVV10": 0.45, "optB88-vdW": 0.4, "BEEF-vdW": 0.57}, "work_function_of_the_clean_slab_eV": {"rev-vdW-DF2": 4.81, "r²SCAN+rVV10": 4.66, "optB88-vdW": 4.84, "BEEF-vdW": 4.74}, "tilt_of_each_tail_degrees": [32, 28], "thickness_Å": 11.5, "gauche_bonds_within_the_cell's_tails": 0, "each_molecule's_bonds_to_the_face_Å": ["O–Cu 1.91, O–Cu 1.93, O–Cu 2.02, O–Cu 2.06", "O–Cu 1.97, O–Cu 1.99, O–Cu 2.05, O–Cu 2.06, O–Cu 2.17"], "packings_relaxed_with_the_potential": 78, "DFT's_other_packings_above_it_eV_per_molecule": [0.01, 0.02]}, {"molecules_per_nm²": 4.51, "area_per_molecule_Å²": 22.2, "molecules_in_the_cell": 2, "k_points": "5×7", "energy_of_the_equation_per_molecule_eV": {"rev-vdW-DF2": -1.57, "r²SCAN+rVV10": -2.01, "optB88-vdW": -1.98, "BEEF-vdW": -1.01}, "energy_per_area_in_rev-vdW-DF2_eV_per_nm²": -7.1, "change_of_work_function_eV": {"rev-vdW-DF2": -0.04, "r²SCAN+rVV10": 0.06, "optB88-vdW": 0.03, "BEEF-vdW": 0.21}, "work_function_of_the_clean_slab_eV": {"rev-vdW-DF2": 4.81, "r²SCAN+rVV10": 4.65, "optB88-vdW": 4.83, "BEEF-vdW": 4.73}, "tilt_of_each_tail_degrees": [34, 38], "thickness_Å": 11.0, "gauche_bonds_within_the_cell's_tails": 0, "each_molecule's_bonds_to_the_face_Å": ["O–Cu 1.90, O–Cu 1.93, O–Cu 1.95, O–Cu 2.13", "O–Cu 1.90, O–Cu 1.94, O–Cu 1.95, O–Cu 2.06"], "packings_relaxed_with_the_potential": 80, "DFT's_other_packings_above_it_eV_per_molecule": [0.13, 0.18]}, {"molecules_per_nm²": 3.94, "area_per_molecule_Å²": 25.4, "molecules_in_the_cell": 1, "k_points": "8×9", "energy_of_the_equation_per_molecule_eV": {"rev-vdW-DF2": -1.86, "r²SCAN+rVV10": -2.29, "optB88-vdW": -2.27, "BEEF-vdW": -1.39}, "energy_per_area_in_rev-vdW-DF2_eV_per_nm²": -7.4, "change_of_work_function_eV": {"rev-vdW-DF2": -0.1, "r²SCAN+rVV10": -0.03, "optB88-vdW": 0.0, "BEEF-vdW": 0.15}, "work_function_of_the_clean_slab_eV": {"rev-vdW-DF2": 4.82, "r²SCAN+rVV10": 4.66, "optB88-vdW": 4.82, "BEEF-vdW": 4.73}, "tilt_of_each_tail_degrees": [43], "thickness_Å": 10.2, "gauche_bonds_within_the_cell's_tails": 0, "each_molecule's_bonds_to_the_face_Å": ["O–Cu 1.94, O–Cu 1.95, O–Cu 1.98, O–Cu 1.99"], "packings_relaxed_with_the_potential": 80, "DFT's_other_packings_above_it_eV_per_molecule": [0.0]}], "between_the_densities": {"molecules_per_nm²_with_the_lowest_energy_per_molecule": {"rev-vdW-DF2": 3.94, "r²SCAN+rVV10": 3.94, "optB88-vdW": 3.94, "BEEF-vdW": 3.94}, "one_density_is_within_0.05_eV_of_the_lowest_in_every_method": true, "energy_of_each_added_molecule_eV": {"from 3.94 to 4.51 per nm²": {"rev-vdW-DF2": 0.5, "r²SCAN+rVV10": 0.0, "optB88-vdW": 0.0, "BEEF-vdW": 1.6}, "from 4.51 to 5.26 per nm²": {"rev-vdW-DF2": 3.1, "r²SCAN+rVV10": 2.5, "optB88-vdW": 2.5, "BEEF-vdW": 5.3}}, "note": "An added molecule's energy is a small difference between two layers, which magnifies their errors several times."}, "structure_of_one_layer": {"molecules_per_nm²": 3.94, "cell_Å": [[2.518, 5.035, 0.0], [-5.035, 0.0, 0.0], [0.0, 0.0, 36.0]], "atoms_Å": ["Cu -1.26 1.26 1.00 held", "Cu 0.00 2.52 2.78 held", "Cu 1.26 3.77 4.64", "Cu 0.03 -0.06 6.46", "Cu -1.26 3.78 1.00 held", "Cu -2.52 0.00 2.78 held", "Cu -1.25 1.26 4.63", "Cu 0.03 2.58 6.48", "Cu -3.78 1.26 1.00 held", "Cu -2.52 2.52 2.78 held", "Cu -1.25 3.78 4.64", "Cu -2.53 -0.01 6.44", "Cu 1.26 3.78 1.00 held", "Cu 0.00 0.00 2.78 held", "Cu -3.79 1.26 4.63", "Cu -2.52 2.53 6.44", "O -0.30 -0.03 8.37", "P -1.07 1.25 8.74", "O -0.31 2.55 8.39", "O -2.46 1.26 7.96", "C -1.51 1.21 10.48", "C -2.43 2.35 10.92", "C -2.95 2.12 12.34", "C -3.89 3.22 12.84", "C -4.45 2.93 14.23", "C -5.39 4.01 14.76", "C -5.94 3.72 16.15", "C -6.87 4.81 16.67", "H -0.57 1.18 11.07", "H -2.01 0.23 10.62", "H -1.88 3.31 10.86", "H -3.27 2.44 10.21", "H -3.48 1.15 12.37", "H -2.10 2.03 13.04", "H -4.74 3.33 12.12", "H -3.37 4.19 12.84", "H -4.98 1.96 14.22", "H -3.60 2.80 14.94", "H -4.86 4.99 14.77", "H -6.23 4.14 14.05", "H -5.09 3.59 16.86", "H -6.47 2.75 16.14", "H -7.26 4.57 17.67", "H -6.35 5.78 16.74", "H -7.73 4.95 15.99"]}, "run_times": ["rev-vdW-DF2 relaxation of a molecule in VASP, with the learned potential PET-MAD-S choosing the steps, 4 runs (31 atoms): 406 to 775 s each on 32 vCPUs (AMD EPYC).", "single points of a molecule in VASP, in rev-vdW-DF2, optB88-vdW, BEEF-vdW (31 atoms): 419 s on 32 vCPUs (AMD EPYC).", "single points of a molecule in VASP, in r²SCAN+rVV10 (31 atoms): 472 s on 32 vCPUs (AMD EPYC).", "rev-vdW-DF2 relaxation of a molecule in VASP, with the learned potential PET-MAD-S choosing the steps (2 atoms): 160 s on 8 vCPUs (AMD EPYC).", "single points of a molecule in VASP, in rev-vdW-DF2, optB88-vdW, BEEF-vdW (2 atoms): 206 s on 8 vCPUs (AMD EPYC).", "single points of a molecule in VASP, in r²SCAN+rVV10 (2 atoms): 183 s on 8 vCPUs (AMD EPYC).", "search over packings with the learned potential PET-MAD-S and D3, 2 runs (82 to 86 atoms): 539 to 547 s each on 32 vCPUs (AMD EPYC, Intel Xeon).", "rev-vdW-DF2 relaxation in VASP, with the learned potential PET-MAD-S choosing the steps, 6 runs (82 to 86 atoms): 1,559 to 4,345 s each on 32 vCPUs (AMD EPYC, Intel Xeon).", "rev-vdW-DF2 relaxation in VASP, with the learned potential PET-MAD-S choosing the steps, 10 runs (16 to 45 atoms): 554 to 1,741 s each on 16 vCPUs (AMD EPYC, Intel Xeon).", "single points in VASP, in rev-vdW-DF2, optB88-vdW, BEEF-vdW, 2 runs (82 to 86 atoms): 1,227 to 2,212 s each on 32 vCPUs (AMD EPYC, Intel Xeon).", "single points in VASP, in r²SCAN+rVV10, 6 runs (16 to 86 atoms): 1,314 to 3,399 s each on 32 vCPUs (AMD EPYC, Intel Xeon).", "single points in VASP, in rev-vdW-DF2, with spin, 2 runs (82 to 86 atoms): 796 to 956 s each on 32 vCPUs (AMD EPYC).", "single points in VASP, in rev-vdW-DF2, optB88-vdW, BEEF-vdW, 4 runs (16 to 45 atoms): 1,350 to 2,133 s each on 16 vCPUs (AMD EPYC, Intel Xeon).", "search over packings with the learned potential PET-MAD-S and D3 (45 atoms): 234 s on 16 vCPUs (AMD EPYC).", "single points in VASP, in rev-vdW-DF2, with spin (45 atoms): 708 s on 16 vCPUs (Intel Xeon)."]}